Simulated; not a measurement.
{"formula": "RaAlH5", "space_group": "Pna2_1", "property": "Bader charges", "method": {"name": "r²SCAN, with Bader's analysis of the density", "program": "our DFT code", "known_error": "In our tests on over 100 crystals, our DFT code's and VASP's mean charges of an element differed by 0.01 e in the median, and by about 0.3 e at most, in perchlorates, where our DFT code's match a calculation with all the electrons."}, "notes": ["A Bader charge is not an oxidation state: in a salt it's usually smaller, and in an alloy it also counts how the atoms share the space.", "Our own script averages the atoms' charges, and gives any maximum of the density on a bond between two like atoms of a non-metal or metalloid to those atoms.", "The values leave out spin–orbit coupling.", "The remaining notes are on the crystal's structure and ground state.", "Rough estimates, from structures that learned potentials relaxed, put some other structures of this formula higher, and DFT didn't calculate them.", "Nearly all the compounds of Ra from which the hull is built are copies of like elements' compounds, so a missing competing phase is likelier than usual.", "The gap in r²SCAN is typically 20 to 30% too narrow, by our tests."], "structure": {"cell": {"a": 9.403, "b": 7.2, "c": 5.186}, "sites": [["Ra", "4a", 0.1871, 0.1516, 0], ["Al", "4a", 0.0405, 0.6534, 0.0193], ["H", "4a", 0.0067, 0.5407, 0.3247], ["H", "4a", 0.0777, 0.7901, 0.7564], ["H", "4a", 0.0834, 0.8329, 0.2277], ["H", "4a", 0.1364, 0.3023, 0.5156], ["H", "4a", 0.2027, 0.5472, 0.0279]], "relaxed_in": "r²SCAN", "starting_structure": "a guess, made by putting other elements into another crystal's structure, with its cell estimated from like compounds, by learned potentials and a fit to DFT's volumes"}, "values": {"mean_charges_e": {"Ra": 1.55, "Al": 2.34, "H": -0.78}, "mean_basin_volumes_Å3": {"Ra": 29.3, "Al": 4.6, "H": 10.8}}, "ground_state": {"method": "r²SCAN", "program": "our DFT code", "energy_above_hull_meV_per_atom": 0, "magnetic_order": "none"}, "run_times": {"this_property": ["Our DFT code, r²SCAN single point with Bader charges (28 atoms, 120 k-points): 16 s on 16 vCPUs (Intel Xeon)."]}}